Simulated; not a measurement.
{"material": "I4/mcm CoSn₂(110) on P4/nmm BiOF(001)", "family": "metals on semiconductors and insulators", "design": {"substrate": "BiOF", "film": "CoSn2", "fit": 1}, "method": "One abrupt interface between two stoichiometric slabs in vacuum, at 0 K, with the film strained to the substrate. Indices are on the axes of each space group's standard setting. Each crystal was relaxed beforehand in r²SCAN+rVV10 in VASP. The learned potential PET-MAD ranked its faces and endings, and with D3 chose the arrangement, and but for magnetic metals and some other magnets set the film's thinning and inner displacements and each slab's far face, which DFT holds as they are. r²SCAN+rVV10 in our DFT code (PAW, 480 eV, dipole correction) relaxed up to 6 Å on each side of the interface, and the same atoms of each slab alone, for up to three pairs of endings. The values are those of the pair with the highest work of separation less the cost of its two cuts, which is the potential's less what the bare slabs gain in DFT. Band edges are those of the unstrained bulk crystals in HSE06, plus any spin–orbit shift, lined up by the atoms' potentials in each slab's middle, and followed to the interface along any field there. The spin–orbit shifts of BiOF are HSE06's own, on that build. They're how far the whole zone's edges move, against the mean potential, when the coupling is turned on.", "check_against_measurements": {"summary": "The barriers were compared with published measurements on 249 pairs, whatever face was measured and with a pair's two barriers related by its measured gap, and were 0.45 eV off for electrons and 0.53 for holes (root mean square), with the largest misses on wide gaps. Their differences between two substrates under one metal beat predicting none, though for electrons only narrowly without the gaps of over 5 eV, but those between two metals on one substrate didn't: they were 0.44 eV off against 0.38, though 70% of those measured at 0.2 eV or more had the right sign. The works were compared with those of 62 pairs, mostly from liquid drops on ceramics or glass and then raised by 28% (the median by which the solid metals' calculated surface energies exceed their liquids' measured surface tensions), and were 0.76 J/m² too high on average, most of all on nitrides, SiC and diamond, and their differences were worse than predicting none (1.04 against 0.54 J/m²). The dipole is unchecked. Where two metals' barriers were calculated to differ by 0.65 eV or more, the measured difference was typically a third of that, so a ranking of metals is the calculation's, and may not hold in real contacts. The 25 electron barriers that were calculated at 0.6 eV or less, with 1.5 eV or more for holes, were 0.5 eV too low on average. About a fifth of the library was added after this comparison: most of its magnets, ordered alloys and semimetals, every crystal of over 24 atoms, and those with Pr, Nd or a noble gas. Eleven electron barriers with those metals, seven of them Cr's, were then 0.77 eV off, or 0.43 without Cr on BN, which was 2.2 eV too low. Three more were stopped unfinished.", "properties": {"electron barrier": {"bar": "missed, with an error in a change of substrate of 0.63 eV, against a bar of 0.40 and 1.31 for predicting no change", "least_change_taken_as_resolved": "0.65 eV"}, "hole barrier": {"bar": "missed, with an error in a change of substrate of 0.80 eV, against a bar of 0.40 and 1.71 for predicting no change", "least_change_taken_as_resolved": "0.8 eV"}}, "failed": {"a barrier's change between two metals on one substrate": "an error of 0.44 eV, against a bar of 0.40 and 0.38 for predicting no change", "work of separation": "an error in a change of 1.04 J/m², against a bar of 0.45 and 0.54 for predicting no change"}}, "known_limit": "Against measurements of liquid metals on crystals with a gap, this method's works of separation did worse than predicting no change. They are those of ideal, clean faces, and can be many times the measured ones, above all on diamond, SiC and nitrides.", "warnings": ["Nothing tests how far the two crystals would react in time, or whether this interface could be grown. Other faces, endings or oxygen contents can give very different values."], "caution": "Some of these results are doubtful; see the notes after them.", "substrate": {"formula": "BiOF", "space_group": "P4/nmm", "lattice_lengths_A": [3.729, 3.729, 6.179], "face": "(001)", "cells_in_the_ending": 1, "outer_planes_before_relaxing": "F, Bi at 0.8 Å, O₂ at 2.1 Å", "on_the_relaxed_bare_face": "each element's outermost atom lies at a depth of 0.0 Å for F, 0.8 Å for Bi and 2.1 Å for O", "hse06_gap_eV": 4.09, "r2scan_rvv10_gap_without_spin_orbit_coupling_eV": 3.78, "spin_orbit_coupling_included": true, "bare_ionisation_energy_eV": 7.49, "bare_electron_affinity_eV": 3.4}, "film": {"formula": "CoSn2", "space_group": "I4/mcm", "lattice_lengths_A": [6.29, 6.29, 5.416], "face": "(110)", "cells_in_the_ending": 1, "outer_planes_before_relaxing": "Sn, Co₂ at 0.7 Å, Sn at 1.5 Å, Sn₂ at 3.0 Å", "on_the_relaxed_bare_face": "each element's outermost atom lies at a depth of 0.0 Å for Sn and 1.0 Å for Co", "note": "The lattice lengths are the unstrained crystal's, and the bare levels the strained film's.", "bare_work_function_eV": 4.49}, "fit": "3 cells of CoSn₂(110) on 5 of BiOF(001), with [001] along [110], in 69.5 Å² and 144 atoms; the film is strained by −1.2% and −2.6% in the plane and +1.3% along its normal", "values": {"electron_barrier_eV": 0.43, "hole_barrier_eV": 3.66, "work_of_separation_J_per_m2": 0.42, "shortest_distance_across_A": 2.35, "interface_dipole_eV": 0.66}, "standard_errors": {}, "definitions": {"electron_barrier_eV": "The substrate's conduction edge less the Fermi level.", "hole_barrier_eV": "The Fermi level less the substrate's valence edge.", "work_of_separation_J_per_m2": "The energy to part the interface into two relaxed slabs, with the film still strained.", "shortest_distance_across_A": "The shortest distance between an atom of the substrate and one of the film.", "interface_dipole_eV": "How far joining raises the film's levels against the substrate's, from where a common vacuum level puts them."}, "search": ["the learned potential PET-MAD, with D3's dispersion, relaxed 30 placings of 3 pairs of endings, and has a work of separation of 0.51 J/m² for this one", "BiOF ends, before relaxing and in one cell of its face, in F, Bi at 0.8 Å, O₂ at 2.1 Å", "CoSn₂ ends, before relaxing and in one cell of its face, in Sn, Co₂ at 0.7 Å, Sn at 1.5 Å, Sn₂ at 3.0 Å"], "other_endings": ["in the same DFT with CoSn₂ ending in Sn₂, Sn at 1.5 Å, Co₂ at 2.2 Å, Sn at 3.0 Å, which ranks 0.03 J/m² behind: electron barrier 1.15 eV, hole barrier 2.94 eV, dipole −0.14 eV and work of separation 0.38 J/m², with a bare work function of 4.41 eV for CoSn₂ and Sn–F nearest across (its joined cell's furthest atom, of F, moved 0.35 Å)", "in the same DFT with CoSn₂ ending in Sn, Sn at 1.5 Å, Co₂ at 2.2 Å, Sn at 3.0 Å (the cut goes through a plane of Sn₂, and leaves it partly filled, with Sn), which ranks 0.06 J/m² behind: electron barrier 1.25 eV, hole barrier 2.83 eV, dipole −0.15 eV and work of separation 0.31 J/m², with a bare work function of 4.50 eV for CoSn₂ and Sn–F nearest across (its joined cell's furthest atom, of Sn, moved 1.21 Å; less sure, for a rearranged joined cell and a rearranged bare slab)"], "bonding": "shortest distance across 2.35 Å (Sn–F, the film's atom first); contacts within 1.17 times their covalent radii and 0.7 Å of both atoms' shortest: none", "structure": {"cell_A": [[3.729, 3.729, 0.0], [-11.187, 7.458, 0.0], [0.0, 0.0, 44.8]], "symbols": "F Bi O O Bi F F Bi O O Bi F F Bi O O Bi F F Bi O O Bi F F Bi O O Bi F F Bi O O Bi F F Bi O O Bi F F Bi O O Bi F F Bi O O Bi F F Bi O O Bi F F Bi O O Bi F F Bi O O Bi F F Bi O O Bi F F Bi O O Bi F F Bi O O Bi F Sn Sn Sn Co Co Sn Sn Sn Sn Co Co Sn Sn Sn Sn Co Co Sn Sn Sn Sn Co Co Sn Sn Sn Sn Co Co Sn Sn Sn Sn Co Co Sn Sn Sn Sn Co Co Sn Sn Sn Sn Co Co Sn Sn Sn Sn Co Co Sn", "substrate_atoms": 90, "positions_from_the_learned_potential_A": [[-5.46, 7.63, 6.87], [-7.56, 9.2, 7.7], [-7.47, 7.44, 9.0], [-5.61, 9.3, 9.01], [-5.64, 7.4, 10.29], [-7.41, 9.4, 11.17], [-5.59, 7.46, 13.05], [-7.46, 9.32, 13.9], [-7.46, 7.46, 15.19], [-5.59, 9.32, 15.19], [-5.59, 7.46, 16.49], [-7.46, 9.32, 17.34], [-5.42, 7.58, 19.26], [-7.39, 9.35, 20.01], [-7.45, 7.46, 21.3], [-5.59, 9.32, 21.34], [-5.73, 7.47, 22.69], [-7.6, 9.24, 23.38], [-1.73, 3.9, 6.87], [-3.83, 5.47, 7.7], [-3.74, 3.71, 9.0], [-1.88, 5.58, 9.01], [-1.91, 3.67, 10.29], [-3.68, 5.67, 11.17], [-1.86, 3.73, 13.05], [-3.73, 5.59, 13.9], [-3.73, 3.73, 15.19], [-1.86, 5.59, 15.19], [-1.86, 3.73, 16.49], [-3.73, 5.59, 17.34], [-1.94, 3.67, 19.35], [-3.66, 5.61, 20.2], [-3.72, 3.74, 21.58], [-1.86, 5.6, 21.58], [-1.77, 3.69, 22.74], [-4.0, 5.84, 23.7], [-5.46, 3.9, 6.87], [-7.56, 5.47, 7.7], [-3.74, 7.44, 9.0], [-5.61, 5.58, 9.01], [-1.91, 7.4, 10.29], [-7.41, 5.67, 11.17], [-1.86, 7.46, 13.05], [-7.46, 5.59, 13.9], [-3.73, 7.46, 15.19], [-5.59, 5.59, 15.19], [-1.86, 7.46, 16.49], [-7.46, 5.59, 17.34], [-1.87, 7.34, 19.36], [-7.5, 5.53, 20.04], [-3.72, 7.48, 21.46], [-5.56, 5.61, 21.42], [-5.67, 3.86, 22.76], [-7.24, 5.7, 23.46], [-9.19, 7.63, 6.87], [-0.1, 1.75, 7.7], [-7.47, 11.16, 9.0], [1.84, 1.85, 9.01], [-9.37, 7.4, 10.29], [0.05, 1.94, 11.17], [-9.32, 7.46, 13.05], [-0.0, 1.86, 13.9], [0.0, 0.0, 15.19], [1.86, 1.86, 15.19], [-9.32, 7.46, 16.49], [-0.0, 1.86, 17.34], [-9.3, 7.21, 19.21], [-0.11, 1.89, 20.05], [0.0, 0.01, 21.29], [1.87, 1.87, 21.25], [-9.32, 7.52, 22.55], [0.23, 1.98, 23.41], [2.0, 3.9, 6.87], [-0.1, 5.47, 7.7], [-0.02, 3.71, 9.0], [-1.88, 1.85, 9.01], [1.82, 3.67, 10.29], [0.05, 5.67, 11.17], [1.86, 3.73, 13.05], [0.0, 5.59, 13.9], [-0.0, 3.73, 15.19], [-1.86, 1.86, 15.19], [1.86, 3.73, 16.49], [0.0, 5.59, 17.34], [1.88, 4.03, 19.25], [0.0, 5.67, 20.18], [0.01, 3.76, 21.42], [-1.85, 1.89, 21.46], [1.9, 3.58, 22.68], [0.24, 5.31, 23.71], [-8.26, 6.39, 37.93], [0.79, 1.06, 37.92], [-6.22, 4.35, 36.48], [-6.84, 6.83, 35.58], [-4.98, 8.7, 35.58], [-9.33, 7.45, 34.93], [-1.47, 7.05, 33.41], [-7.24, 5.37, 33.41], [-9.33, 7.45, 31.93], [-4.97, 8.69, 31.17], [-6.84, 6.83, 31.17], [-6.22, 4.35, 30.35], [-8.3, 6.42, 28.94], [0.82, 1.03, 28.94], [-6.22, 4.35, 27.22], [-6.82, 6.83, 26.86], [-4.98, 8.66, 26.86], [-9.33, 7.45, 25.93], [-3.28, 5.14, 37.93], [-5.42, 7.28, 37.92], [-1.25, 3.1, 36.48], [-1.87, 5.59, 35.58], [-3.73, 3.73, 35.58], [-4.35, 6.21, 34.93], [-0.23, 2.08, 33.41], [-2.27, 4.13, 33.41], [-4.35, 6.21, 31.93], [-3.73, 3.72, 31.17], [-1.87, 5.59, 31.17], [-1.24, 3.1, 30.35], [-3.33, 5.18, 28.98], [-5.38, 7.24, 28.97], [-1.24, 3.11, 27.21], [-1.87, 5.59, 26.88], [-3.73, 3.73, 26.88], [-4.29, 6.15, 25.93], [1.69, 3.9, 37.93], [-0.45, 6.04, 37.92], [-7.46, 9.32, 36.48], [-0.62, 0.62, 35.58], [1.24, 2.48, 35.58], [0.62, 4.97, 34.93], [-6.44, 8.29, 33.41], [2.7, 2.88, 33.41], [0.62, 4.97, 31.93], [1.24, 2.48, 31.17], [-0.62, 0.62, 31.17], [-7.46, 9.32, 30.34], [1.64, 3.94, 28.97], [-0.41, 6.0, 28.98], [-7.47, 9.31, 27.21], [-0.66, 0.61, 26.85], [1.24, 2.51, 26.86], [0.55, 5.04, 25.92]], "relaxed_positions_A": [[-5.46, 7.63, 6.87], [-7.56, 9.2, 7.7], [-7.47, 7.44, 9.0], [-5.61, 9.3, 9.01], [-5.64, 7.4, 10.29], [-7.41, 9.4, 11.17], [-5.59, 7.46, 13.05], [-7.46, 9.32, 13.9], [-7.46, 7.46, 15.19], [-5.59, 9.32, 15.19], [-5.59, 7.46, 16.49], [-7.46, 9.32, 17.34], [-5.45, 7.49, 19.21], [-7.42, 9.36, 20.01], [-7.45, 7.46, 21.27], [-5.58, 9.32, 21.3], [-5.7, 7.48, 22.67], [-7.56, 9.23, 23.34], [-1.73, 3.9, 6.87], [-3.83, 5.47, 7.7], [-3.74, 3.71, 9.0], [-1.88, 5.58, 9.01], [-1.91, 3.67, 10.29], [-3.68, 5.67, 11.17], [-1.86, 3.73, 13.05], [-3.73, 5.59, 13.9], [-3.73, 3.73, 15.19], [-1.86, 5.59, 15.19], [-1.86, 3.73, 16.49], [-3.73, 5.59, 17.34], [-1.92, 3.75, 19.29], [-3.68, 5.59, 20.15], [-3.73, 3.74, 21.51], [-1.86, 5.6, 21.51], [-1.77, 3.68, 22.71], [-3.98, 5.79, 23.62], [-5.46, 3.9, 6.87], [-7.56, 5.47, 7.7], [-3.74, 7.44, 9.0], [-5.61, 5.58, 9.01], [-1.91, 7.4, 10.29], [-7.41, 5.67, 11.17], [-1.86, 7.46, 13.05], [-7.46, 5.59, 13.9], [-3.73, 7.46, 15.19], [-5.59, 5.59, 15.19], [-1.86, 7.46, 16.49], [-7.46, 5.59, 17.34], [-1.84, 7.4, 19.29], [-7.46, 5.54, 20.05], [-3.71, 7.47, 21.41], [-5.57, 5.61, 21.38], [-5.65, 3.83, 22.72], [-7.29, 5.72, 23.38], [-9.19, 7.63, 6.87], [-0.1, 1.75, 7.7], [-7.47, 11.16, 9.0], [1.84, 1.85, 9.01], [-9.37, 7.4, 10.29], [0.05, 1.94, 11.17], [-9.32, 7.46, 13.05], [0.0, 1.86, 13.9], [0.0, 0.0, 15.19], [1.86, 1.86, 15.19], [-9.32, 7.46, 16.49], [0.0, 1.86, 17.34], [-9.38, 7.39, 19.16], [-0.06, 1.87, 20.05], [-0.0, 0.01, 21.3], [1.86, 1.88, 21.27], [-9.3, 7.49, 22.56], [0.14, 2.02, 23.38], [2.0, 3.9, 6.87], [-0.1, 5.47, 7.7], [-0.02, 3.71, 9.0], [-1.88, 1.85, 9.01], [1.82, 3.67, 10.29], [0.05, 5.67, 11.17], [1.86, 3.73, 13.05], [0.0, 5.59, 13.9], [0.0, 3.73, 15.19], [-1.86, 1.86, 15.19], [1.86, 3.73, 16.49], [0.0, 5.59, 17.34], [1.9, 3.88, 19.2], [-0.01, 5.64, 20.16], [0.01, 3.75, 21.38], [-1.85, 1.89, 21.41], [1.88, 3.62, 22.67], [0.19, 5.34, 23.62], [-8.27, 6.38, 37.99], [0.78, 1.05, 37.98], [-6.23, 4.34, 36.55], [-6.85, 6.82, 35.64], [-4.99, 8.69, 35.64], [-9.34, 7.44, 34.99], [-1.48, 7.04, 33.47], [-7.26, 5.36, 33.47], [-9.34, 7.44, 31.99], [-4.99, 8.68, 31.23], [-6.85, 6.82, 31.23], [-6.23, 4.34, 30.4], [-8.31, 6.41, 28.98], [0.82, 1.01, 28.98], [-6.23, 4.33, 27.21], [-6.84, 6.82, 26.88], [-4.99, 8.67, 26.88], [-9.34, 7.43, 25.92], [-3.3, 5.13, 37.99], [-5.43, 7.27, 37.98], [-1.26, 3.09, 36.55], [-1.88, 5.58, 35.64], [-3.74, 3.72, 35.64], [-4.37, 6.2, 34.99], [-0.24, 2.07, 33.47], [-2.28, 4.12, 33.47], [-4.37, 6.2, 31.99], [-3.74, 3.71, 31.23], [-1.88, 5.58, 31.23], [-1.25, 3.09, 30.4], [-3.33, 5.17, 29.01], [-5.4, 7.23, 28.99], [-1.26, 3.1, 27.21], [-1.88, 5.58, 26.9], [-3.74, 3.72, 26.89], [-4.3, 6.14, 25.92], [1.68, 3.89, 37.99], [-0.46, 6.03, 37.98], [-7.47, 9.31, 36.55], [-0.63, 0.61, 35.64], [1.23, 2.47, 35.64], [0.61, 4.96, 34.99], [-6.45, 8.28, 33.47], [2.69, 2.87, 33.47], [0.61, 4.96, 31.99], [1.23, 2.47, 31.23], [-0.64, 0.61, 31.23], [-7.47, 9.31, 30.38], [1.64, 3.92, 28.99], [-0.42, 5.99, 29.01], [-7.48, 9.3, 27.2], [-0.66, 0.6, 26.88], [1.23, 2.48, 26.88], [0.55, 5.02, 25.92]], "largest_force_eV_per_A": 0.051}, "notes_on_the_results": {"warnings": ["The comparison with measurements had no search of the whole zone, and took every spin–orbit shift from r²SCAN, so it doesn't test how the edges of BiOF are found here."]}, "run_times": ["structure search with the learned potential PET-MAD and D3 (144 atoms): 444 s on 16 vCPUs (AMD EPYC).", "r²SCAN+rVV10 potentials and edges of a bulk crystal in our DFT code (6 atoms): 4 s on 16 vCPUs (AMD EPYC).", "HSE06 band edges of a bulk crystal in our DFT code (6 atoms): 6 s on 16 vCPUs (AMD EPYC).", "r²SCAN+rVV10 relaxation of a slab in our DFT code, 7 runs (54 to 144 atoms): 93 to 875 s each on 16 vCPUs (Intel Xeon).", "r²SCAN+rVV10 single point of a slab in our DFT code, 3 runs (144 atoms): 207 to 286 s each on 60 vCPUs (AMD EPYC, Intel Xeon).", "r²SCAN+rVV10 single point of a slab in our DFT code, 4 runs (54 to 90 atoms): 183 to 220 s each on 16 vCPUs (Intel Xeon).", "HSE06 band edges of BiOF, at listed points and over the zone, in our DFT code (6 atoms): 12 s on 16 vCPUs (AMD EPYC).", "HSE06 band edges of BiOF over the zone, without and with spin–orbit coupling, each started from r²SCAN, in our DFT code (6 atoms): 38 s on 16 vCPUs (Intel Xeon)."]}